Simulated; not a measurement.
{"material": "Pm-3m TlBr(100) on P4mm PbTiO₃(100)", "family": "junctions of semiconductors and insulators", "design": {"substrate": "PbTiO3", "film": "TlBr", "fit": 1}, "method": "One abrupt interface between two stoichiometric slabs in vacuum, at 0 K, with the film strained to the substrate. Indices are on the axes of each space group's standard setting. Each crystal was relaxed beforehand in r²SCAN+rVV10 in VASP. The learned potential PET-MAD ranked its faces and endings, and with D3 chose the arrangement, and but for magnetic metals and some other magnets set the film's thinning and inner displacements and each slab's far face, which DFT holds as they are. r²SCAN+rVV10 in our DFT code (PAW, 480 eV, dipole correction) relaxed up to 6 Å on each side of the interface, and the same atoms of each slab alone, for up to three pairs of endings. The values are those of the pair with the highest work of separation less the cost of its two cuts, which is the potential's less what the bare slabs gain in DFT. Band edges are those of the unstrained bulk crystals in HSE06, plus any spin–orbit shift, lined up by the atoms' potentials in each slab's middle, and followed to the interface along any field there. The spin–orbit shifts of PbTiO₃ and TlBr are HSE06's own, on that build. They're how far the whole zone's edges move, against the mean potential, when the coupling is turned on.", "check_against_measurements": {"summary": "The valence offsets were compared with published measurements on 103 pairs, whatever face was measured, and the conduction offsets on 40, many of them derived from measured gaps. They were 0.91 and 0.93 eV off (root mean square). Half of the valence offsets were within 0.38 eV, but 19 missed by over 1 eV, and the worst by 3.9 eV. Sorted afterwards, those with a face that is said to be made neutral by a partly filled plane, or with a warning of a field, did no better than predicting no change, and those with a gap of over 6 eV were about 1.2 eV off. The work and the dipole are unchecked. About a fifth of the library was added after this comparison: most of its magnets, ordered alloys and semimetals, every crystal of over 24 atoms, and those with Pr, Nd or a noble gas.", "properties": {"valence offset": {"bar": "missed, with a mean error in a change of 0.92 eV, against a bar of 0.35 and 1.76 for predicting no change", "least_change_taken_as_resolved": "0.95 eV"}, "conduction offset": {"bar": "missed, with a mean error in a change of 0.70 eV, against a bar of 0.35 and 1.42 for predicting no change", "least_change_taken_as_resolved": "0.95 eV"}}}, "warnings": ["Nothing tests how far the two crystals would react in time, or whether this interface could be grown. Other faces, endings or oxygen contents can give very different values."], "caution": "Some of these results are doubtful; see the notes after them.", "substrate": {"formula": "PbTiO3", "space_group": "P4mm", "lattice_lengths_A": [3.895, 3.895, 4.133], "face": "(100)", "cells_in_the_ending": 1, "outer_planes_before_relaxing": "TiO₂, PbO at 1.9 Å", "on_the_relaxed_bare_face": "each element's outermost atom lies at a depth of 0.0 Å for O, 0.2 Å for Ti and 1.8 Å for Pb", "hse06_gap_eV": 2.84, "r2scan_rvv10_gap_without_spin_orbit_coupling_eV": 2.0, "spin_orbit_coupling_included": true, "bare_ionisation_energy_eV": 6.12, "bare_electron_affinity_eV": 3.27}, "film": {"formula": "TlBr", "space_group": "Pm-3m", "lattice_lengths_A": [3.952, 3.952, 3.952], "face": "(100)", "cells_in_the_ending": 2, "outer_planes_before_relaxing": "Tl, Br₂ at 2.0 Å", "on_the_relaxed_bare_face": "each element's outermost atom lies at a depth of 0.0 Å for Tl and 1.4 Å for Br", "note": "The lattice lengths are the unstrained crystal's, and the bare levels the strained film's.", "hse06_gap_eV": 1.81, "r2scan_rvv10_gap_without_spin_orbit_coupling_eV": 2.19, "spin_orbit_coupling_included": true, "bare_ionisation_energy_eV": 5.0, "bare_electron_affinity_eV": 3.19}, "fit": "2 cells of TlBr(100) on 2 of PbTiO₃(100), with [01-1] along [011], in 32.2 Å² and 70 atoms; the film is strained by +4.6% and −1.4% in the plane and −1.0% along its normal", "values": {"valence_offset_eV": 0.36, "conduction_offset_eV": -0.67, "work_of_separation_J_per_m2": 0.57, "shortest_distance_across_A": 2.68, "interface_dipole_eV": -0.75, "alignment": "straddling (type I), with the lower conduction edge in TlBr and the higher valence edge in TlBr"}, "standard_errors": {}, "definitions": {"valence_offset_eV": "The film's valence edge less the substrate's.", "conduction_offset_eV": "The film's conduction edge less the substrate's.", "work_of_separation_J_per_m2": "The energy to part the interface into two relaxed slabs, with the film still strained.", "shortest_distance_across_A": "The shortest distance between an atom of the substrate and one of the film.", "interface_dipole_eV": "How far joining raises the film's levels against the substrate's, from where a common vacuum level puts them."}, "search": ["the learned potential PET-MAD, with D3's dispersion, relaxed 32 placings of 2 pairs of endings, and has a work of separation of 0.55 J/m² for this one", "PbTiO₃ ends, before relaxing and in one cell of its face, in TiO₂, PbO at 1.9 Å", "TlBr(100) is made neutral by a partly filled outer plane, and ends, before relaxing and in 2 cells of its face, in Tl, Br₂ at 2.0 Å"], "other_endings": ["in the same DFT with PbTiO₃ ending in PbO, TiO₂ at 1.9 Å, which ranks 0.20 J/m² behind: valence offset +0.12 eV, conduction offset −0.92 eV, dipole −0.04 eV and work of separation 0.38 J/m², with a bare ionisation energy of 5.16 eV for PbTiO₃ and Tl–O nearest across (its joined cell's furthest atom, of Tl, moved 0.61 Å)"], "bonding": "shortest distance across 2.68 Å (Tl–O, the film's atom first); contacts within 1.17 times their covalent radii and 0.7 Å of both atoms' shortest: Br–Ti 6.2 per nm² at 3.05 Å, Tl–Ti 6.2 per nm² at 3.37 Å", "structure": {"cell_A": [[3.895, 4.133, 0.0], [-3.895, 4.133, 0.0], [0.0, 0.0, 51.2]], "symbols": "Pb O Ti O O Pb O Ti O O Pb O Ti O O Pb O Ti O O Pb O Ti O O Pb O Ti O O Pb O Ti O O Pb O Ti O O Pb O Ti O O Pb O Ti O O Tl Br Br Tl Tl Br Br Tl Tl Br Br Tl Tl Br Br Tl Tl Br Br Tl", "substrate_atoms": 50, "positions_from_the_learned_potential_A": [[0.01, 8.09, 6.78], [1.95, 2.58, 6.76], [1.95, 2.21, 8.61], [-1.95, 4.57, 8.62], [-0.0, 2.58, 8.64], [0.01, 8.25, 10.64], [1.94, 2.56, 10.62], [1.95, 2.23, 12.55], [-1.95, 4.58, 12.55], [0.0, 2.54, 12.55], [-0.0, 0.02, 14.5], [1.95, 2.54, 14.5], [1.95, 2.23, 16.44], [-1.95, 4.58, 16.44], [0.0, 2.54, 16.44], [-0.0, 0.02, 18.39], [1.95, 2.54, 18.39], [1.96, 2.23, 20.32], [-1.94, 4.59, 20.33], [-0.0, 2.56, 20.33], [0.01, 0.06, 22.45], [1.93, 2.53, 22.28], [1.95, 2.24, 24.13], [-1.97, 4.6, 24.16], [0.0, 2.53, 24.22], [0.01, 3.96, 6.78], [-1.95, 2.58, 6.76], [-1.94, 2.21, 8.61], [1.94, 4.57, 8.62], [-0.0, 6.71, 8.64], [0.01, 4.12, 10.64], [-1.95, 2.56, 10.62], [-1.95, 2.23, 12.55], [1.95, 4.58, 12.55], [-0.0, 6.68, 12.55], [-0.0, 4.15, 14.5], [-1.95, 2.54, 14.5], [-1.95, 2.23, 16.44], [1.95, 4.58, 16.44], [-0.0, 6.68, 16.44], [-0.0, 4.15, 18.39], [-1.95, 2.54, 18.39], [-1.95, 2.23, 20.32], [1.94, 4.59, 20.33], [0.0, 6.67, 20.33], [0.0, 4.18, 22.3], [-1.93, 2.53, 22.28], [-1.94, 2.24, 24.14], [1.97, 4.6, 24.16], [0.0, 6.63, 24.21], [-0.0, 0.37, 44.44], [-1.96, 2.43, 42.92], [1.94, 2.44, 42.92], [-0.01, 0.36, 40.64], [-0.01, 4.5, 41.17], [-1.96, 2.44, 38.91], [1.93, 2.44, 38.91], [-0.01, 0.37, 36.95], [-0.01, 4.5, 36.95], [-1.96, 2.44, 34.99], [1.93, 2.44, 34.99], [-0.01, 0.37, 33.04], [-0.01, 4.5, 33.04], [-1.96, 2.44, 31.08], [1.93, 2.44, 31.08], [-0.02, 0.37, 28.83], [-0.02, 4.51, 29.36], [-1.96, 2.43, 27.12], [1.95, 2.42, 27.13], [0.0, 4.45, 26.07]], "relaxed_positions_A": [[0.01, 8.09, 6.78], [1.95, 2.58, 6.76], [1.95, 2.21, 8.61], [-1.95, 4.57, 8.62], [-0.0, 2.58, 8.64], [0.01, 8.25, 10.64], [1.94, 2.56, 10.62], [1.95, 2.23, 12.55], [-1.95, 4.58, 12.55], [0.0, 2.54, 12.55], [0.0, 0.02, 14.5], [1.95, 2.54, 14.5], [1.95, 2.23, 16.44], [-1.95, 4.58, 16.44], [0.0, 2.54, 16.44], [0.0, 0.02, 18.39], [1.95, 2.54, 18.39], [1.96, 2.23, 20.32], [-1.94, 4.59, 20.33], [-0.0, 2.55, 20.33], [0.0, 0.07, 22.43], [1.94, 2.53, 22.29], [1.95, 2.24, 24.14], [-1.97, 4.61, 24.16], [-0.0, 2.54, 24.22], [0.01, 3.96, 6.78], [-1.95, 2.58, 6.76], [-1.94, 2.21, 8.61], [1.94, 4.57, 8.62], [-0.0, 6.71, 8.64], [0.01, 4.12, 10.64], [-1.95, 2.56, 10.62], [-1.95, 2.23, 12.55], [1.95, 4.58, 12.55], [0.0, 6.68, 12.55], [0.0, 4.15, 14.5], [-1.95, 2.54, 14.5], [-1.95, 2.23, 16.44], [1.95, 4.58, 16.44], [0.0, 6.68, 16.44], [0.0, 4.15, 18.39], [-1.95, 2.54, 18.39], [-1.95, 2.23, 20.32], [1.94, 4.59, 20.33], [-0.0, 6.67, 20.33], [0.0, 4.19, 22.3], [-1.94, 2.53, 22.29], [-1.94, 2.24, 24.14], [1.97, 4.61, 24.16], [-0.0, 6.63, 24.21], [0.0, 0.37, 44.45], [-1.96, 2.43, 42.93], [1.94, 2.43, 42.93], [-0.0, 0.36, 40.65], [-0.01, 4.49, 41.18], [-1.96, 2.43, 38.92], [1.94, 2.43, 38.92], [-0.01, 0.36, 36.96], [-0.01, 4.5, 36.96], [-1.96, 2.43, 35.0], [1.94, 2.43, 35.0], [-0.01, 0.36, 33.05], [-0.01, 4.5, 33.05], [-1.96, 2.43, 31.09], [1.94, 2.43, 31.09], [-0.01, 0.37, 28.86], [-0.01, 4.51, 29.4], [-1.96, 2.42, 27.18], [1.95, 2.42, 27.18], [0.0, 4.45, 26.09]], "largest_force_eV_per_A": 0.061}, "notes_on_the_results": {"warnings": ["TlBr's bare levels, and so the dipole, are those of its partly filled plane, and may be far from a real surface's. So may the line-up, where the crystals hardly bond.", "The comparison with measurements had no search of the whole zone, and took every spin–orbit shift from r²SCAN, so it doesn't test how the edges of PbTiO₃ and TlBr are found here."]}, "run_times": ["structure search with the learned potential PET-MAD and D3 (70 atoms): 180 s on 16 vCPUs (AMD EPYC).", "r²SCAN+rVV10 potentials and edges of a bulk crystal in our DFT code, 2 runs (2 to 5 atoms): 4 to 5 s each on 16 vCPUs (AMD EPYC, Intel Xeon).", "HSE06 band edges of a bulk crystal in our DFT code, 2 runs (2 to 5 atoms): 5 to 10 s each on 16 vCPUs (AMD EPYC).", "r²SCAN+rVV10 relaxation of a slab in our DFT code, 5 runs (20 to 70 atoms): 33 to 182 s each on 16 vCPUs (AMD EPYC, Intel Xeon).", "r²SCAN+rVV10 single point of a slab in our DFT code, 5 runs (20 to 70 atoms): 12 to 106 s each on 16 vCPUs (AMD EPYC, Intel Xeon).", "HSE06 band edges of PbTiO₃, at listed points and over the zone, in our DFT code (5 atoms): 12 s on 16 vCPUs (AMD EPYC).", "HSE06 band edges of PbTiO₃ over the zone, without and with spin–orbit coupling, each started from r²SCAN, in our DFT code (5 atoms): 39 s on 16 vCPUs (Intel Xeon).", "HSE06 band edges of TlBr, at listed points and over the zone, in our DFT code (2 atoms): 7 s on 16 vCPUs (AMD EPYC).", "HSE06 band edges of TlBr over the zone, without and with spin–orbit coupling, each started from r²SCAN, in our DFT code (2 atoms): 58 s on 16 vCPUs (Intel Xeon)."]}